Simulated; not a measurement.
{"formula": "CaMgPd5P2", "space_group": "P4/mmm", "property": "plasma frequency and Fermi velocity", "method": {"name": "r²SCAN", "program": "The DFT code and BoltzTraP2 26.3.1", "known_error": "In our tests on 28 metals, its plasma frequencies missed the measured ones by 13% in the median and were mostly too high, most of all in the magnets Fe and FeSn, at 1.7 and 2.6 times the measured."}, "notes": ["BoltzTraP2 interpolated the bands from 918 irreducible k-points. The sums over the Fermi surface are at 300 K, without spin–orbit coupling. The plasma frequency is Drude's, unscreened. All electrons are taken to have one mean free path λ, which isn't calculated. Correlations that make electrons heavier are left out."], "structure": {"cell": {"a": 4.08, "c": 8.522}, "sites": [["Ca", "1a", 0, 0, 0], ["Mg", "1b", 0, 0, 0.5], ["Pd", "1d", 0.5, 0.5, 0.5], ["Pd", "4i", 0, 0.5, 0.2735], ["P", "2h", 0.5, 0.5, 0.1277]], "relaxed_in": "r²SCAN", "starting_structure": "a guess, made by putting other elements into another crystal's structure, and relaxing or resizing it with learned potentials"}, "values": {"plasma_frequency_eV": 3.15, "rms_fermi_velocity_1e5_m_per_s": 5.12, "resistivity_times_mean_free_path_1e-16_ohm_m2": 28.7, "lowest_plasma_frequency_eV": 3.06, "highest_plasma_frequency_eV": 3.31, "resistivity_times_mean_free_path_along_best_axis_1e-16_ohm_m2": 28.2, "resistivity_times_mean_free_path_along_worst_axis_1e-16_ohm_m2": 29.8}, "ground_state": {"method": "r²SCAN", "program": "dft", "energy_above_hull_meV_per_atom": 0, "magnetic_order": "none"}, "notes_on_the_results": {"notes": ["The plasma frequency is 3.06 eV in the ab plane and 3.31 along c, with a root mean square of 3.15. On their own k-mesh, these sums have 0.23 states per eV and atom at the Fermi level.", "The resistivity times λ is 28.2 × 10⁻¹⁶ Ω m² in the ab plane and 29.8 along c, with a harmonic mean of 28.7."]}, "run_times": {"this_property": ["r²SCAN single point with band energies, 2 runs (9 atoms, 294 k-points): 16 s (bands at 147 k-points) and 19 s (bands at 65 k-points) on 4 vCPUs (AMD EPYC).", "r²SCAN single point with band energies, 5 runs (9 atoms, 294 k-points): from 9 s (bands at 320 k-points) to 17 s (bands at 918 k-points) on 16 vCPUs (AMD EPYC), summing to 61 s.", "BoltzTraP2, band interpolation and Boltzmann transport, 4 runs (9 atoms, 5 bands): from 3 s (65 irreducible k-points) to 10 s (918 irreducible k-points) on 4 vCPUs (Intel Xeon), summing to 24 s.", "Together these used 20 vCPU-minutes."]}}